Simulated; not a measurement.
{"material": "I4₁/amd Sn(110) on Pnma BaCu₂Se₂(001)", "family": "metals on semiconductors and insulators", "design": {"substrate": "BaCu2Se2", "film": "Sn", "fit": 1}, "method": "One abrupt interface between two stoichiometric slabs in vacuum, at 0 K, with the film strained to the substrate. Indices are on the axes of each space group's standard setting. Each crystal was relaxed beforehand in r²SCAN+rVV10 in VASP. The learned potential PET-MAD ranked its faces and endings, and with D3 chose the arrangement, and but for magnetic metals and some other magnets set the film's thinning and inner displacements and each slab's far face, which DFT holds as they are. r²SCAN+rVV10 in our DFT code (PAW, 480 eV, dipole correction) relaxed up to 6 Å on each side of the interface, and the same atoms of each slab alone, for up to three pairs of endings. The values are those of the pair with the highest work of separation less the cost of its two cuts, which is the potential's less what the bare slabs gain in DFT. Band edges are those of the unstrained bulk crystals in HSE06, plus any spin–orbit shift from r²SCAN in VASP, lined up by the atoms' potentials in each slab's middle, and followed to the interface along any field there.", "check_against_measurements": {"summary": "The barriers were compared with published measurements on 249 pairs, whatever face was measured and with a pair's two barriers related by its measured gap, and were 0.45 eV off for electrons and 0.53 for holes (root mean square), with the largest misses on wide gaps. Their differences between two substrates under one metal beat predicting none, though for electrons only narrowly without the gaps of over 5 eV, but those between two metals on one substrate didn't: they were 0.44 eV off against 0.38, though 70% of those measured at 0.2 eV or more had the right sign. The works were compared with those of 62 pairs, mostly from liquid drops on ceramics or glass and then raised by 28% (the median by which the solid metals' calculated surface energies exceed their liquids' measured surface tensions), and were 0.76 J/m² too high on average, most of all on nitrides, SiC and diamond, and their differences were worse than predicting none (1.04 against 0.54 J/m²). The dipole is unchecked. Where two metals' barriers were calculated to differ by 0.65 eV or more, the measured difference was typically a third of that, so a ranking of metals is the calculation's, and may not hold in real contacts. The 25 electron barriers that were calculated at 0.6 eV or less, with 1.5 eV or more for holes, were 0.5 eV too low on average. About a fifth of the library was added after this comparison: most of its magnets, ordered alloys and semimetals, every crystal of over 24 atoms, and those with Pr, Nd or a noble gas. Eleven electron barriers with those metals, seven of them Cr's, were then 0.77 eV off, or 0.43 without Cr on BN, which was 2.2 eV too low. Three more were stopped unfinished.", "properties": {"electron barrier": {"bar": "missed, with an error in a change of substrate of 0.63 eV, against a bar of 0.40 and 1.31 for predicting no change", "least_change_taken_as_resolved": "0.65 eV"}, "hole barrier": {"bar": "missed, with an error in a change of substrate of 0.80 eV, against a bar of 0.40 and 1.71 for predicting no change", "least_change_taken_as_resolved": "0.8 eV"}}, "failed": {"a barrier's change between two metals on one substrate": "an error of 0.44 eV, against a bar of 0.40 and 0.38 for predicting no change", "work of separation": "an error in a change of 1.04 J/m², against a bar of 0.45 and 0.54 for predicting no change"}}, "known_limit": "Against measurements of liquid metals on crystals with a gap, this method's works of separation did worse than predicting no change. They are those of ideal, clean faces, and can be many times the measured ones, above all on diamond, SiC and nitrides.", "warnings": ["Nothing tests how far the two crystals would react in time, or whether this interface could be grown. Other faces, endings or oxygen contents can give very different values."], "caution": "Some of these results are doubtful; see the notes after them.", "substrate": {"formula": "BaCu2Se2", "space_group": "Pnma", "lattice_lengths_A": [9.511, 4.175, 10.752], "face": "(001)", "cells_in_the_ending": 1, "outer_planes_before_relaxing": "Cu, CuSe at 0.8 Å, CuSe at 1.6 Å, Cu at 2.4 Å", "on_the_relaxed_bare_face": "each element's outermost atom lies at a depth of 0.0 Å for Se, 0.9 Å for Cu and 3.3 Å for Ba", "hse06_gap_eV": 1.69, "r2scan_rvv10_gap_without_spin_orbit_coupling_eV": 1.0, "spin_orbit_coupling_included": true, "bare_ionisation_energy_eV": 5.82, "bare_electron_affinity_eV": 4.13}, "film": {"formula": "Sn", "space_group": "I4_1/amd", "lattice_lengths_A": [5.836, 5.836, 3.185], "face": "(110)", "cells_in_the_ending": 1, "outer_planes_before_relaxing": "Sn, Sn at 2.1 Å", "note": "The lattice lengths are the unstrained crystal's, and the bare levels the strained film's.", "bare_work_function_eV": 4.55}, "fit": "6 cells of Sn(110) on 2 of BaCu₂Se₂(001), with [1-10] along [010], in 79.4 Å² and 136 atoms; the film is strained by +1.2% and −0.5% in the plane and −0.2% along its normal", "values": {"electron_barrier_eV": 1.14, "hole_barrier_eV": 0.55, "work_of_separation_J_per_m2": 1.33, "shortest_distance_across_A": 2.58, "interface_dipole_eV": -0.71}, "standard_errors": {"electron_barrier_eV": 0.2, "hole_barrier_eV": 0.2, "interface_dipole_eV": 0.2}, "definitions": {"electron_barrier_eV": "The substrate's conduction edge less the Fermi level.", "hole_barrier_eV": "The Fermi level less the substrate's valence edge.", "work_of_separation_J_per_m2": "The energy to part the interface into two relaxed slabs, with the film still strained.", "shortest_distance_across_A": "The shortest distance between an atom of the substrate and one of the film.", "interface_dipole_eV": "How far joining raises the film's levels against the substrate's, from where a common vacuum level puts them.", "standard_errors": "Rough allowances for tied endings, a field in a slab, charge in r²SCAN's bands or a semimetal's gap on the k-mesh. They aren't statistical, and leave out the method's own error."}, "search": ["the learned potential PET-MAD, with D3's dispersion, relaxed 30 placings of 3 pairs of endings, and has a work of separation of 1.20 J/m² for this one", "BaCu₂Se₂ ends, before relaxing and in one cell of its face, in Cu, CuSe at 0.8 Å, CuSe at 1.6 Å, Cu at 2.4 Å", "Sn ends, before relaxing and in one cell of its face, in Sn, Sn at 2.1 Å"], "other_endings": ["in the same DFT with BaCu₂Se₂ ending in CuSe, Cu at 0.8 Å, BaSe at 1.4 Å, which ranks 0.38 J/m² behind: electron barrier 0.99 eV, hole barrier 0.70 eV, dipole +0.26 eV and work of separation 0.93 J/m², with a bare ionisation energy of 4.99 eV for BaCu₂Se₂ and Sn–Cu nearest across (its joined cell's furthest atom, of Sn, moved 1.55 Å; less sure, for a rearranged joined cell and a slab that may have changed form)", "in the same DFT with BaCu₂Se₂ ending in BaSe, BaSe at 1.7 Å, Cu at 2.4 Å, which ranks 0.73 J/m² behind: electron barrier 1.21 eV, hole barrier 0.48 eV, dipole +1.79 eV and work of separation 0.61 J/m², with a bare ionisation energy of 3.24 eV for BaCu₂Se₂ and Sn–Se nearest across (its joined cell's furthest atom, of Sn, moved 0.66 Å; less sure, for a field in a slab and a slab that may have changed form)"], "bonding": "shortest distance across 2.58 Å (Sn–Cu, the film's atom first); contacts within 1.17 times their covalent radii and 0.7 Å of both atoms' shortest: Sn–Cu 16.4 per nm² at 2.58–2.77 Å, Sn–Se 2.5 per nm² at 2.74–2.78 Å", "structure": {"cell_A": [[8.351, 0.0, 0.0], [0.0, 9.511, 0.0], [0.0, 0.0, 51.2]], "symbols": "Se Ba Ba Se Cu Cu Se Se Cu Cu Se Ba Ba Se Cu Cu Se Se Cu Cu Se Ba Ba Se Cu Cu Se Se Cu Cu Se Ba Ba Se Cu Cu Se Se Cu Cu Se Ba Ba Se Cu Cu Se Se Cu Cu Se Ba Ba Se Cu Cu Se Se Cu Cu Se Ba Ba Se Cu Cu Se Se Cu Cu Se Ba Ba Se Cu Cu Se Se Cu Cu Se Ba Ba Se Cu Cu Se Se Cu Cu Se Ba Ba Se Cu Cu Se Se Cu Cu Sn Sn Sn Sn Sn Sn Sn Sn Sn Sn Sn Sn Sn Sn Sn Sn Sn Sn Sn Sn Sn Sn Sn Sn Sn Sn Sn Sn Sn Sn Sn Sn Sn Sn Sn Sn", "substrate_atoms": 100, "positions_from_the_learned_potential_A": [[3.13, 9.41, 6.72], [1.04, 2.26, 6.95], [1.04, 7.34, 8.22], [3.13, 4.64, 8.3], [3.13, 0.48, 9.05], [1.04, 4.06, 9.71], [1.04, 1.54, 9.87], [3.13, 7.98, 10.61], [3.13, 5.47, 10.66], [1.05, 8.92, 11.45], [1.04, 4.96, 12.03], [3.13, 2.3, 12.12], [3.13, 7.05, 13.68], [1.04, 0.21, 13.76], [1.04, 4.23, 14.39], [3.13, 0.74, 15.12], [3.13, 3.24, 15.16], [1.04, 6.27, 16.0], [1.04, 8.77, 16.05], [3.13, 5.28, 16.78], [3.13, 9.3, 17.41], [1.04, 2.46, 17.49], [1.04, 7.21, 19.05], [3.13, 4.55, 19.14], [3.13, 0.52, 19.76], [1.04, 4.02, 20.49], [1.04, 1.51, 20.54], [3.13, 8.0, 21.38], [3.13, 5.49, 21.43], [1.04, 8.99, 22.16], [1.04, 4.96, 22.78], [3.13, 2.3, 22.87], [3.13, 7.05, 24.43], [1.04, 0.21, 24.51], [1.04, 4.23, 25.14], [3.13, 0.74, 25.87], [3.13, 3.24, 25.92], [1.04, 6.27, 26.76], [1.04, 8.77, 26.8], [3.13, 5.28, 27.53], [3.12, 9.35, 28.18], [1.04, 2.47, 28.27], [1.12, 7.24, 29.77], [3.14, 4.54, 29.86], [3.01, 0.52, 30.64], [1.1, 4.08, 31.33], [0.99, 1.57, 31.42], [3.32, 7.99, 32.14], [3.25, 5.5, 32.1], [8.02, 0.34, 33.34], [7.3, 9.41, 6.72], [5.22, 2.26, 6.95], [5.22, 7.34, 8.22], [7.31, 4.64, 8.3], [7.31, 0.48, 9.05], [5.22, 4.06, 9.71], [5.22, 1.54, 9.87], [7.31, 7.98, 10.61], [7.31, 5.47, 10.66], [5.22, 8.92, 11.45], [5.22, 4.96, 12.03], [7.31, 2.3, 12.12], [7.31, 7.05, 13.68], [5.22, 0.21, 13.76], [5.22, 4.23, 14.39], [7.31, 0.74, 15.12], [7.31, 3.24, 15.16], [5.22, 6.27, 16.0], [5.22, 8.77, 16.05], [7.31, 5.28, 16.78], [7.31, 9.3, 17.41], [5.22, 2.46, 17.49], [5.22, 7.21, 19.05], [7.31, 4.55, 19.14], [7.31, 0.52, 19.76], [5.22, 4.02, 20.49], [5.22, 1.51, 20.54], [7.31, 8.0, 21.38], [7.31, 5.49, 21.43], [5.22, 8.99, 22.16], [5.22, 4.96, 22.78], [7.31, 2.3, 22.87], [7.31, 7.05, 24.43], [5.22, 0.21, 24.51], [5.22, 4.23, 25.14], [7.31, 0.74, 25.87], [7.31, 3.24, 25.92], [5.22, 6.27, 26.76], [5.22, 8.77, 26.8], [7.31, 5.28, 27.53], [7.32, 9.36, 28.2], [5.22, 2.45, 28.2], [5.25, 7.23, 29.73], [7.33, 4.55, 29.87], [7.23, 0.57, 30.7], [5.24, 4.09, 31.19], [5.09, 1.58, 31.23], [7.39, 7.82, 32.04], [7.37, 5.28, 32.22], [5.47, 9.19, 32.72], [3.6, 4.78, 44.48], [5.68, 3.95, 42.51], [3.59, 3.18, 40.39], [5.6, 5.35, 38.26], [3.45, 4.8, 36.11], [5.24, 4.67, 33.71], [7.78, 6.36, 44.48], [1.5, 5.53, 42.51], [7.76, 4.76, 40.39], [1.4, 6.87, 38.36], [7.86, 6.2, 36.18], [1.2, 5.12, 33.79], [3.6, 7.95, 44.48], [5.68, 7.12, 42.51], [3.59, 6.35, 40.39], [5.62, 8.52, 38.36], [3.39, 8.02, 36.48], [5.66, 7.47, 34.68], [7.78, 0.02, 44.48], [1.5, 8.7, 42.51], [7.76, 7.93, 40.39], [1.45, 0.59, 38.28], [7.64, 9.51, 36.24], [1.51, 8.14, 34.26], [3.6, 1.61, 44.48], [5.68, 0.78, 42.51], [3.59, 0.01, 40.39], [5.55, 2.14, 38.37], [3.54, 1.6, 36.15], [5.89, 1.78, 34.28], [7.78, 3.19, 44.48], [1.5, 2.36, 42.51], [7.76, 1.59, 40.39], [1.48, 3.73, 38.32], [7.57, 3.25, 36.45], [1.21, 2.18, 34.35]], "relaxed_positions_A": [[3.13, 9.41, 6.72], [1.04, 2.26, 6.95], [1.04, 7.34, 8.22], [3.13, 4.64, 8.3], [3.13, 0.48, 9.05], [1.04, 4.06, 9.71], [1.04, 1.54, 9.87], [3.13, 7.98, 10.61], [3.13, 5.47, 10.66], [1.05, 8.92, 11.45], [1.04, 4.96, 12.03], [3.13, 2.3, 12.12], [3.13, 7.05, 13.68], [1.04, 0.21, 13.76], [1.04, 4.23, 14.39], [3.13, 0.74, 15.12], [3.13, 3.24, 15.16], [1.04, 6.27, 16.0], [1.04, 8.77, 16.05], [3.13, 5.28, 16.78], [3.13, 9.3, 17.41], [1.04, 2.46, 17.49], [1.04, 7.21, 19.05], [3.13, 4.55, 19.14], [3.13, 0.52, 19.76], [1.04, 4.02, 20.49], [1.04, 1.51, 20.54], [3.13, 8.0, 21.38], [3.13, 5.49, 21.43], [1.04, 8.99, 22.16], [1.04, 4.96, 22.78], [3.13, 2.3, 22.87], [3.13, 7.05, 24.43], [1.04, 0.21, 24.51], [1.04, 4.23, 25.14], [3.13, 0.74, 25.87], [3.13, 3.24, 25.92], [1.04, 6.27, 26.76], [1.04, 8.77, 26.8], [3.13, 5.28, 27.53], [3.15, 9.34, 28.18], [1.05, 2.46, 28.27], [1.13, 7.28, 29.78], [3.16, 4.59, 29.86], [3.13, 0.55, 30.65], [1.09, 4.14, 31.29], [1.13, 1.65, 31.36], [3.31, 8.02, 32.15], [3.19, 5.46, 32.16], [7.58, -0.23, 34.06], [7.3, 9.41, 6.72], [5.22, 2.26, 6.95], [5.22, 7.34, 8.22], [7.31, 4.64, 8.3], [7.31, 0.48, 9.05], [5.22, 4.06, 9.71], [5.22, 1.54, 9.87], [7.31, 7.98, 10.61], [7.31, 5.47, 10.66], [5.22, 8.92, 11.45], [5.22, 4.96, 12.03], [7.31, 2.3, 12.12], [7.31, 7.05, 13.68], [5.22, 0.21, 13.76], [5.22, 4.23, 14.39], [7.31, 0.74, 15.12], [7.31, 3.24, 15.16], [5.22, 6.27, 16.0], [5.22, 8.77, 16.05], [7.31, 5.28, 16.78], [7.31, 9.3, 17.41], [5.22, 2.46, 17.49], [5.22, 7.21, 19.05], [7.31, 4.55, 19.14], [7.31, 0.52, 19.76], [5.22, 4.02, 20.49], [5.22, 1.51, 20.54], [7.31, 8.0, 21.38], [7.31, 5.49, 21.43], [5.22, 8.99, 22.16], [5.22, 4.96, 22.78], [7.31, 2.3, 22.87], [7.31, 7.05, 24.43], [5.22, 0.21, 24.51], [5.22, 4.23, 25.14], [7.31, 0.74, 25.87], [7.31, 3.24, 25.92], [5.22, 6.27, 26.76], [5.22, 8.77, 26.8], [7.31, 5.28, 27.53], [7.33, 9.35, 28.16], [5.24, 2.44, 28.24], [5.28, 7.26, 29.76], [7.35, 4.59, 29.87], [7.35, 0.64, 31.07], [5.26, 4.14, 31.19], [5.19, 1.62, 31.3], [7.42, 7.85, 32.07], [7.35, 5.32, 32.23], [5.38, 9.18, 32.82], [3.34, 4.65, 44.58], [5.42, 3.82, 42.61], [3.32, 3.05, 40.49], [5.41, 5.37, 38.37], [3.33, 4.62, 36.15], [5.2, 4.65, 33.72], [7.52, 6.23, 44.58], [1.24, 5.4, 42.61], [7.5, 4.63, 40.49], [1.17, 7.22, 38.34], [7.72, 5.75, 36.36], [1.14, 4.91, 33.84], [3.34, 7.82, 44.58], [5.42, 6.99, 42.61], [3.32, 6.22, 40.49], [5.4, 8.6, 38.48], [3.36, 7.88, 36.51], [5.71, 7.37, 34.79], [7.52, -0.11, 44.58], [1.24, 8.57, 42.61], [7.5, 7.8, 40.49], [1.43, 1.01, 38.4], [7.65, 9.13, 36.68], [1.51, 7.9, 34.21], [3.34, 1.48, 44.58], [5.42, 0.65, 42.61], [3.32, -0.12, 40.49], [5.32, 2.21, 38.41], [3.37, 1.46, 36.12], [5.89, 1.82, 34.37], [7.52, 3.06, 44.58], [1.24, 2.23, 42.61], [7.5, 1.46, 40.49], [1.36, 4.13, 38.49], [7.65, 2.76, 36.74], [0.93, 1.83, 34.13]], "largest_force_eV_per_A": 0.04}, "notes_on_the_results": {"warnings": ["The Fermi level has reached r²SCAN's own valence band, whose carriers hold it back, so the barriers are less sure. The edges are read just behind the relaxed atoms.", "The joined cell has rearranged, moving an atom of Cu in BaCu₂Se₂ by 2.2 Å and an atom of Sn in Sn by 1.3 Å, and another search could end elsewhere.", "The crystals have begun to react or mix, and the values include that. These atoms have lost at least half of their shortest bonds to their own crystal, and are bonded to the other: 1 Cu of BaCu₂Se₂ (from Se to Sn).", "Alone, the slab of BaCu₂Se₂ has rearranged, moving an atom of Cu by 1.3 Å. Its bare levels are that slab's, and the work is measured against it.", "In the joined cell, through much of the slab of Sn, some distances between neighbours have changed by about 0.3 Å beyond any strain, so it may no longer have the structure that is named."]}, "run_times": ["structure search with the learned potential PET-MAD and D3 (136 atoms): 247 s on 16 vCPUs (AMD EPYC).", "r²SCAN+rVV10 potentials and edges of a bulk crystal in our DFT code (20 atoms): 10 s on 16 vCPUs (AMD EPYC).", "HSE06 band edges of a bulk crystal in our DFT code (20 atoms): 23 s on 60 vCPUs (AMD EPYC).", "r²SCAN+rVV10 relaxation of a slab in our DFT code, 7 runs (36 to 136 atoms): 42 to 751 s each on 16 vCPUs (Intel Xeon).", "r²SCAN+rVV10 single point of a slab in our DFT code, 3 runs (136 atoms): 203 to 402 s each on 60 vCPUs (AMD EPYC, Intel Xeon).", "r²SCAN+rVV10 single point of a slab in our DFT code, 4 runs (36 to 100 atoms): 81 to 497 s each on 16 vCPUs (Intel Xeon)."]}